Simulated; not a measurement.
{"property": "ideal tensile strength", "host": "Ru", "host_structure": "hcp", "load": "tension along [0 0 0 1]", "guest": "Si on 1 of 16 Ru sites", "cell": "Ru15Si", "series": ["The ideal strength of hcp Ru in tension along [0 0 0 1], with a guest on 1 of 16 Ru sites", "The ideal strength of hcp Ru in tension along [0 0 0 1], by its share of Si on Ru sites"], "definition": "The crystal is stretched along [0 0 0 1], which is z, with its atoms and the other five stresses relaxed. The x axis is along [2 -1 -1 0]. The guests form an ordered, neutral superlattice, whether or not so much would dissolve. Its planes of guests can set the peak, so a random solution's strength may be quite different. The ideal strength is the first peak of the true stress against the engineering strain, along a path that keeps the cell's periodicity and the symmetry that the load leaves. It is an upper bound for a crystal with no defects, and real ones usually fail far below it.", "method": "r²SCAN, PBEsol and RPBE each relaxed the crystal and followed its own path, in VASP 6.6.1 (a patched build), in a cell of 16 atoms with 486 k-points and Methfessel–Paxton smearing of 0.2 eV. All values are from plane waves to 600 eV and the PAW datasets Ru_sv_GW and Si. Stresses were corrected for the basis's Pulay stress. An optimiser of ours relaxed whatever the load's symmetry leaves free, until what was left should change the stress by about 1% or 0.02 GPa, though a point, even the peak, can be some 6% high where the crystal is about to give way. The highest point was then nudged, within that symmetry, and relaxed again more tightly. A fall of under 2% or 0.12 GPa isn't counted as a peak. The peak is the highest calculated point, so its strain can be off by half a step, and its stress can be about 2% low. The runs had no spin. With no load, the cell was also relaxed from a shake, which found nothing over 0.015 eV lower. The pure host that it's compared with was followed in the same supercell, with only the symmetry of the guest's site, so that it too can give way by a soft phonon that those allow. The pure host's path, on its own usual k-mesh, was tested near its highest stress, and further back if it was unstable there. The test took the phonons by finite displacements (Phonopy), at the 18 wavevectors of a supercell of 36 atoms with 216 k-points, and long waves in every direction from the elastic constants under that stress. It misses instabilities at other wavevectors, and any that has healed by that strain. Wavevectors are in the conventional cell's reciprocal vectors. There is no spin–orbit coupling, zero-point motion or temperature.", "known_errors": "Values of this sort haven't been checked against measurements. In a sample of cases, a finer k-mesh with less smearing moved most peaks by under 1%, but several metals' by up to 7%. Where a curve pauses, the mesh can also decide whether that pause counts as the first peak, and so change the value severalfold. Single points in a second code, our DFT code, on the same structures gave most peak stresses within 2%, and all over 1 GPa within 6%. A metal's first slope is less certain than its peak. In tests of a metal with a guest, the finer mesh moved changes from the pure host of under 20% by up to 2 percentage points, so a smaller change means little.", "doubts": ["Some of these results are doubtful; see the notes after them."], "peak_stress_GPa": {"r2SCAN": 36.6, "PBEsol": 38.3, "RPBE": 32.4}, "agreement": "The methods span 5.9 GPa, or 16% of their mean size.", "strain_at_the_peak_percent": {"r2SCAN": 11.2, "PBEsol": 11.2, "RPBE": 11.3}, "how_the_path_ends": {"r2SCAN, PBEsol and RPBE": "The stress passes through a smooth peak."}, "earlier_instability": "Whether a distortion that the path forbids sets in earlier wasn't tested. In r²SCAN, in the pure host, the path becomes unstable at about 7.2% strain and 34.7 GPa, which is 65% of its highest stress of 53.2 in its own cell, by a soft phonon at q = (0, 0.333, 0). So the guest's cell may not reach its peak either.", "pure_host_peak_stress_on_the_same_k_points_GPa": {"r2SCAN": 45.5, "PBEsol": 47.7, "RPBE": 39.8}, "change_from_the_pure_host_percent": {"r2SCAN": -19.6, "PBEsol": -19.7, "RPBE": -18.6}, "agreement_on_the_change": "The methods agree on the sign. They span 1.1 percentage points, or 6% of their mean size.", "unstrained_crystal": {"space_group": "P-6m2 (187)", "conventional_cell_to_which_the_indices_refer_as_a_mean_over_the_supercell": {"r2SCAN": {"a_ang": 2.701, "c_ang": 4.251, "gamma": 120.0}, "PBEsol": {"a_ang": 2.689, "c_ang": 4.239, "gamma": 120.0}, "RPBE": {"a_ang": 2.732, "c_ang": 4.301, "gamma": 120.0}}, "volume_that_the_guest_adds_good_to_about_1_r2SCAN_ang3": -1.0, "structure_r2SCAN": {"cell_ang": [[5.402, 0.0, 0.0], [-2.701, 4.679, 0.0], [0.0, 0.0, 8.502]], "atoms_ang": ["Ru 1.338 0.787 3.186", "Ru 0.000 1.560 5.313", "Ru 1.338 0.787 7.441", "Ru -1.374 3.885 1.063", "Ru 0.000 3.104 3.186", "Ru -1.362 3.892 5.313", "Ru 0.000 3.104 7.441", "Ru 2.701 1.587 1.063", "Ru 4.064 0.787 3.186", "Ru 2.701 1.573 5.313", "Ru 4.064 0.787 7.441", "Ru 1.374 3.885 1.063", "Ru 2.701 3.119 3.203", "Ru 1.362 3.892 5.313", "Ru 2.701 3.119 7.424", "Si 0.000 1.560 1.063"]}}, "path_r2SCAN": {"columns": ["strain_percent", "stress_GPa", "energy_meV_per_atom", "volume_change_percent", "strain_along_x_percent", "strain_along_y_percent", "the_Ru–Si_bond_that_stretches_most_ang"], "rows": ["0.0 | 0.0 | 0.0 | 0.0 | 0.0 | 0.0 | 2.626", "1.0 | 5.07 | 2.1 | 0.5 | -0.3 | -0.3 | 2.646", "2.5 | 12.2 | 12.8 | 1.3 | -0.6 | -0.6 | 2.677", "5.0 | 22.3 | 48.5 | 2.7 | -1.1 | -1.1 | 2.733", "7.5 | 30.5 | 102.3 | 4.2 | -1.6 | -1.6 | 2.797", "8.8 | 33.6 | 134.8 | 4.9 | -1.8 | -1.8 | 2.835", "10.0 | 36.1 | 170.0 | 5.7 | -2.0 | -2.0 | 2.876", "11.2 | 36.6 | 203.5 | 6.3 | -2.2 | -2.2 | 2.917", "12.5 | 35.8 | 242.7 | 7.1 | -2.4 | -2.4 | 2.97", "15.0 | 34.1 | 311.8 | 8.4 | -2.9 | -2.9 | 3.058"]}, "path_PBEsol_strain_percent_and_stress_GPa": "0.0 0.01; 1.0 5.18; 2.5 12.4; 5.0 22.8; 7.5 31.2; 10.0 37.2; 11.2 38.3; 12.5 38.2; 13.8 37.6; 15.0 36.4", "path_RPBE_strain_percent_and_stress_GPa": "0.0 0.0; 1.0 4.46; 2.5 10.7; 5.0 19.6; 7.5 26.8; 8.8 29.6; 10.0 31.8; 11.3 32.4; 12.5 31.8; 15.0 30.7", "at_the_highest_stress_r2SCAN": {"space_group": "P-6m2 (187)", "stresses_xx_yy_zz_yz_xz_xy_GPa_tension_positive": [-0.06, -0.06, 36.6, 0.0, 0.0, 0.0], "bonds_in_the_cell_with_their_lengths_unstrained_and_here_ang": ["6 Ru–Si: 2.63 to 2.92", "6 Ru–Ru: 2.62 to 2.88", "12 Ru–Ru: 2.65 to 2.91", "6 Ru–Ru: 2.63 to 2.73", "6 Ru–Ru: 2.63 to 2.72", "12 Ru–Ru: 2.65 to 2.72", "3 Ru–Ru: 2.65 to 2.63", "5 more sets", "3 Ru–Ru: 2.68 to 2.61", "3 Ru–Ru: 2.75 to 2.66", "6 Ru–Ru: 2.73 to 2.63"], "structure": {"cell_ang": [[5.284, 0.0, 0.0], [-2.642, 4.576, 0.0], [0.0, 0.0, 9.449]], "atoms_ang": ["Ru 1.326 0.760 3.664", "Ru 0.000 1.525 5.906", "Ru 1.326 0.760 8.148", "Ru -1.329 3.809 1.181", "Ru 0.000 3.056 3.664", "Ru -1.337 3.805 5.906", "Ru 0.000 3.056 8.148", "Ru 2.642 1.535 1.181", "Ru 3.958 0.760 3.664", "Ru 2.642 1.543 5.906", "Ru 3.958 0.760 8.148", "Ru 1.329 3.809 1.181", "Ru 2.642 3.051 3.446", "Ru 1.337 3.805 5.906", "Ru 2.642 3.051 8.365", "Si 0.000 1.525 1.181"]}}, "notes_on_the_results": {"doubts": ["At the highest stress, r²SCAN has a state with moments of up to 0.34 μB that is 5.1 meV an atom lower. On the same structure its stress is about 34.5 GPa, against 36.6 without spin."]}, "run_times": ["r²SCAN relaxation of the crystal, in VASP, 2 runs (2 atoms): 38 to 491 s each on 16 vCPUs (AMD EPYC).", "r²SCAN relaxations of the crystal with its guest, in VASP (16 atoms): 3,206 s on 32 vCPUs (AMD EPYC).", "r²SCAN relaxations along the path, in VASP, 12 runs (16 atoms): 1,277 to 1,996 s each on 32 vCPUs (AMD EPYC, Intel Xeon).", "r²SCAN relaxations along the path, in VASP (2 atoms): 994 s on 16 vCPUs (AMD EPYC).", "r²SCAN phonons and stiffness of the unstrained crystal, in VASP (36 atoms): 9,406 s on 32 vCPUs (AMD EPYC).", "r²SCAN phonons and stiffness of the strained crystal, in VASP, 4 runs (36 atoms): 5,567 to 13,178 s each on 32 vCPUs (AMD EPYC, Intel Xeon).", "r²SCAN relaxation of the crystal, in VASP (16 atoms): 401 s on 32 vCPUs (Intel Xeon).", "r²SCAN single point at the peak, and a trial of moments, in VASP (16 atoms): 931 s on 32 vCPUs (AMD EPYC).", "PBEsol relaxation of the crystal, in VASP, 2 runs (16 atoms): 382 to 425 s each on 32 vCPUs (AMD EPYC, Intel Xeon).", "PBEsol relaxations along the path, in VASP, 8 runs (16 atoms): 1,251 to 1,646 s each on 32 vCPUs (AMD EPYC, Intel Xeon).", "RPBE relaxation of the crystal, in VASP, 2 runs (16 atoms): 313 to 422 s each on 32 vCPUs (AMD EPYC).", "RPBE relaxations along the path, in VASP, 8 runs (16 atoms): 1,167 to 1,871 s each on 32 vCPUs (AMD EPYC, Intel Xeon)."]}